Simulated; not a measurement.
{"title": "Bi (adatom) + As (top layer) → Bi (top layer) + As (adatom), on InAs(110)", "sort": "incorporation of an adatom", "process": "epitaxy on InAs from the vapour, or its doping, pretreatment or contamination", "equation": "Bi (adatom) + As (top layer) → Bi (top layer) + As (adatom)", "surface": "InAs(110): unreconstructed, and the face of cleavage rather than the usual one of growth. It is clean.", "series": [{"series": "incorporation of an adatom, as the dopant changes (its sublattice: anion sites; crystal: InAs; face: (110); cover: none)", "what_changes": "the dopant", "here": "Bi"}, {"series": "incorporation of an adatom, as the crystal changes (dopant: Bi; its sublattice: anion sites; face: (110); cover: none)", "what_changes": "the crystal", "here": "InAs"}], "method": {"slab": "The slab has 5 atomic layers, and was built at the bulk's r²SCAN+rVV10 lattice constants. Its lowest layer is held, as is the underside's ending of H. The top's reconstruction and cover were chosen, and weren't tested against others. For this record DFT relaxed all but the 24 held atoms of the slab's 73 (BiIn₃₀As₃₀H₁₂), in a periodic cell of 12.90 by 12.17 Å at 90° (1.57 nm²) that is 25 Å high.", "dft": "Plane-wave PAW DFT in our DFT code, with a cutoff of 510 eV (around which the plane waves fade out), a 2×2 mesh of k-points shifted from Γ by 0.5 and 0.5 of a step, Gaussian smearing of 0.02 eV and a dipole correction. Structures were converged on r²SCAN+rVV10's own forces, to 0.03 eV/Å unless a doubt says otherwise, by our optimiser, in which a learned potential only chooses the next point. Each energy is then a single point with a search for lower electronic states, magnetic ones included. The values in HSE06-D3(BJ), rev-vdW-DF2 and RPBE are such single points on r²SCAN+rVV10's structures, and not those methods' own minima or saddles. RPBE has no dispersion term, so can put a state that dispersion binds, as it does a large adsorbed molecule, far too high.", "search": "Where a state's sites or forms were searched, that was done with the potential PET-MAD (PET-MAD-S 1.6, learned from r²SCAN without spin), with D3(BJ) added. DFT relaxed the lowest few, and its lowest is given, passing over any that were seen to have split or swapped atoms. A lower form may exist."}, "known_errors": ["This sort of energy hasn't been checked against measurements.", "On our structures, mostly of non-metals, VASP's single points repeated 133 of r²SCAN+rVV10's barriers to 0.008 eV on average (1% of their mean size), and 159 reaction energies to 0.012 eV (1%). A finer k-mesh moved such values by under 0.01 eV on average (under 1%), and by 0.17 eV at most.", "Energies are electronic ones, extrapolated to no smearing, with no zero-point, thermal or entropy terms and no spin–orbit coupling. They hold for this slab and coverage, and the slab's size wasn't varied for this case."], "values": [{"quantity": "incorporation energy", "definition": "The change in energy as an adatom of Bi and one As atom of the top layer swap roles, which is negative where that is favoured. Each adatom is in the lowest place that was found near the site, other than those in which it enters the lattice, which can be lower. The displaced atom is kept out of the dopant's own bonds, where it can lie lower. No path between the two was calculated.", "eV": {"r²SCAN+rVV10": 0.51, "HSE06-D3(BJ)": 0.48, "rev-vdW-DF2": 0.42, "RPBE": 0.47}, "agreement": "The slab's 3 methods with dispersion agree on the sign, and span 0.09 eV, or 18% of r²SCAN+rVV10's value. RPBE, without dispersion, has the same sign as r²SCAN+rVV10."}], "states": {"about": "All of these are r²SCAN+rVV10's, unless a key names another method. An atom's number is its place in the cell, and a bonded neighbour is any atom within about 1.3 times the sum of the covalent radii, which at a saddle can be a mere contact. Atoms' moments are Hirshfeld's. A slab's gap and edges are those of the whole thin slab at its k-points, surface states and underside included, so they aren't the material's own. Those points omit Γ, so they can overstate even the slab's gap, and serve only to compare states. The dipole is the whole cell's, and is positive where its positive end is on top.", "each": [{"state": "Bi as an adatom", "formula": "BiIn₃₀As₃₀H₁₂", "forms_relaxed_by_dft": 4, "bonded_neighbours_Å": {"Bi73": "As10 2.83, In7 3.14, In8 3.14", "As4": "In16 2.62, In8 2.65, In7 2.65"}, "bader_charges_e": {"Bi73": 0.06, "As4": -0.69}, "moments_muB": {"cell": 1.0, "Bi73": 0.63, "As4": 0.13}, "gap_eV": {"r²SCAN+rVV10": 0.89, "HSE06-D3(BJ)": 1.16}, "band_edges_from_the_vacuum_eV": {"r²SCAN+rVV10": {"highest_filled": -5.01, "lowest_empty": -4.12}, "HSE06-D3(BJ)": {"highest_filled": -5.12, "lowest_empty": -3.96}}, "dipole_e_Å": 0.19, "positions_Å": "As4 2.15 4.24 16.31; In7 0.09 5.85 15.85; In8 4.21 5.85 15.85; As10 2.15 10.27 16.07; In16 2.15 3.03 13.99; Bi73 2.15 7.72 17.30"}, {"state": "Bi in the top layer, and the As atom that it displaced as an adatom nearby", "formula": "BiIn₃₀As₃₀H₁₂", "forms_relaxed_by_dft": 8, "bonded_neighbours_Å": {"As73": "As11 2.48, In8 2.81, In9 3.05", "Bi4": "In7 2.86, In8 2.93, In16 2.94"}, "bader_charges_e": {"As73": -0.27, "Bi4": -0.26}, "moments_muB": {"cell": 1.0, "As73": 0.64}, "gap_eV": {"r²SCAN+rVV10": 0.84, "HSE06-D3(BJ)": 1.19}, "band_edges_from_the_vacuum_eV": {"r²SCAN+rVV10": {"highest_filled": -5.16, "lowest_empty": -4.32}, "HSE06-D3(BJ)": {"highest_filled": -5.28, "lowest_empty": -4.09}}, "dipole_e_Å": 0.16, "positions_Å": "Bi4 2.32 4.46 16.71; In7 -0.08 5.66 15.73; In8 4.61 6.14 15.96; In9 8.47 5.89 15.78; As11 6.45 10.18 16.02; In16 2.21 3.03 14.15; As73 6.53 7.90 17.01"}]}, "run_times": ["relaxations with the learned potential PET-MAD and D3(BJ), 2 runs (73 atoms): 80 to 95 s each on 8 vCPUs (AMD EPYC, Intel Xeon).", "r²SCAN+rVV10 relaxation in our DFT code, with the learned potential PET-MAD choosing the steps, 12 runs (73 atoms): 264 to 1,494 s each on 16 vCPUs (AMD EPYC, Intel Xeon).", "r²SCAN+rVV10 single point in our DFT code, with a search for lower electronic states, 12 runs (73 atoms): 179 to 410 s each on 16 vCPUs (AMD EPYC, AMD EPYC 9755, Intel Xeon 6975P-C, Intel Xeon Platinum 8488C).", "rev-vdW-DF2 single point in our DFT code, with a search for lower electronic states, 2 runs (73 atoms): 98 to 188 s each on 16 vCPUs (AMD EPYC, Intel Xeon 6975P-C).", "RPBE single point in our DFT code, with a search for lower electronic states, 2 runs (73 atoms): 150 to 463 s each on 16 vCPUs (Intel Xeon, Intel Xeon 6975P-C).", "HSE06-D3(BJ) single point in our DFT code, with a search for lower electronic states, 2 runs (73 atoms): 23 to 34 s each on one H100."]}